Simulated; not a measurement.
{"series": "Adsorption of water and the alcohols, ROH, on Si(111), with one H on each top Si atom", "what_changes": "the group R", "about": "These values are gathered from the members' own records, and the series may have further members that aren't given here. A pair of members is compared in the methods that have both. The methods disagree on it if two put it in opposite orders, each by more than any stated margin, and it's otherwise too close to tell if one is within that margin. Signs are counted likewise. A percentage is null where the mean size is within the margin. Agreement between methods doesn't show that they're right.", "quantities": [{"quantity": "adsorption energy, in eV", "methods_and_checks": ["Plane-wave PAW DFT, with one adsorbate in a periodic slab's cell. A learned potential proposed the poses, r²SCAN+rVV10 relaxed the best, and the other functionals took its lowest structure, which they relaxed again on metals and left as it was elsewhere, so another form may be lower in them. Each value is for the lowest structure found in which the adsorbate stays whole, counted from the clean slab and the free adsorbate, and is negative for binding. A member that reacted in every start, or in effect in its lowest structure, is missing. Reactions weren't searched for and no barrier was calculated, so a member with no remark on a lower product may be only metastable too. Members can also differ in their cell, as each one's coverage shows, and unlike surfaces in their slab's thickness and in how fully they're ended."], "members": [{"member": "H2O", "note": "0.9 per nm²; no bond to the surface; its class is unchecked against measurements", "r²SCAN+rVV10": -0.11, "rev-vdW-DF2": -0.11, "RPBE-D3": -0.1, "HSE06-D3": -0.12, "ωB97M-V": -0.11}, {"member": "MeOH", "note": "0.9 per nm²; no bond to the surface; its class is unchecked against measurements", "r²SCAN+rVV10": -0.19, "rev-vdW-DF2": -0.18, "RPBE-D3": -0.17, "HSE06-D3": -0.2, "ωB97M-V": -0.21}, {"member": "EtOH", "note": "0.9 per nm²; no bond to the surface; its class is unchecked against measurements", "r²SCAN+rVV10": -0.22, "rev-vdW-DF2": -0.21, "RPBE-D3": -0.21, "HSE06-D3": -0.24, "ωB97M-V": -0.25}, {"member": "iPrOH", "note": "0.9 per nm²; no bond to the surface; its class is unchecked against measurements", "r²SCAN+rVV10": -0.26, "rev-vdW-DF2": -0.27, "RPBE-D3": -0.26, "HSE06-D3": -0.32, "ωB97M-V": -0.32}, {"member": "phenol", "note": "0.9 per nm²; no bond to the surface; its class is unchecked against measurements", "r²SCAN+rVV10": -0.37, "rev-vdW-DF2": -0.38, "RPBE-D3": -0.38, "HSE06-D3": -0.48, "ωB97M-V": -0.46}], "agreement": {"margin": 0.05, "all methods": {"on_each_member's_sign": {"agree": 5, "disagree": 0}, "on_each_pair's_order": {"agree": 8, "disagree": 0, "too_close_to_tell": 2}}, "rev-vdW-DF2 against r²SCAN+rVV10": {"on_each_member's_sign": {"agree": 5, "disagree": 0}, "on_each_pair's_order": {"agree": 8, "disagree": 0, "too_close_to_tell": 2}, "mean_difference": 0.0, "mean_absolute_difference_as_percent_of_the_mean_size": 3.5, "mean_absolute_difference_in_changes_between_members_as_percent_of_their_mean_size": 10.2}, "RPBE-D3 against r²SCAN+rVV10": {"on_each_member's_sign": {"agree": 5, "disagree": 0}, "on_each_pair's_order": {"agree": 8, "disagree": 0, "too_close_to_tell": 2}, "mean_difference": 0.006, "mean_absolute_difference_as_percent_of_the_mean_size": 4.3, "mean_absolute_difference_in_changes_between_members_as_percent_of_their_mean_size": 11.9}, "HSE06-D3 against r²SCAN+rVV10": {"on_each_member's_sign": {"agree": 5, "disagree": 0}, "on_each_pair's_order": {"agree": 8, "disagree": 0, "too_close_to_tell": 2}, "mean_difference": -0.042, "mean_absolute_difference_as_percent_of_the_mean_size": 18.3, "mean_absolute_difference_in_changes_between_members_as_percent_of_their_mean_size": 42.4}, "ωB97M-V against r²SCAN+rVV10": {"on_each_member's_sign": {"agree": 5, "disagree": 0}, "on_each_pair's_order": {"agree": 8, "disagree": 0, "too_close_to_tell": 2}, "mean_difference": -0.04, "mean_absolute_difference_as_percent_of_the_mean_size": 17.4, "mean_absolute_difference_in_changes_between_members_as_percent_of_their_mean_size": 37.3}}}]}